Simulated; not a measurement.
{"formula": "Rb2Pb2Ti2O7", "space_group": "P-3m1", "property": "effective masses", "method": {"name": "r²SCAN without spin–orbit coupling or phonons, as the bare bands' conductivity masses, averaged over each edge's carriers at 300 K", "program": "The DFT code and BoltzTraP2 26.3.1", "known_error": "In our tests against HSE06 with spin–orbit coupling, r²SCAN's mean masses were 8% off for the electrons of 12 semiconductors and 13% off for the holes of nine, which were mostly too light."}, "notes": ["A carrier's mass is the harmonic mean over directions.", "The distance to the next band is the least at one k-point, among the states within 0.1 eV of the edge.", "Spin–orbit coupling on its heavy atoms can change the masses markedly.", "The remaining notes are on the crystal's structure and ground state.", "In a wide-gap oxide of Ti, V, Nb, Ta, Mo or W, the gap in r²SCAN is typically 0 to 15% below the measured edge of absorption, by our tests.", "With spin–orbit coupling a gap in r²SCAN is usually too narrow, so it needn't be nearer the real one than the gap without."], "caution": "Some of these results are doubtful; see the notes after them.", "structure": {"cell": {"a": 6.017, "c": 8.226}, "sites": [["Rb", "2d", "1/3", "2/3", 0.413], ["Pb", "2d", "1/3", "2/3", 0.8672], ["Ti", "2c", 0, 0, 0.2243], ["O", "1a", 0, 0, 0], ["O", "6i", 0.1648, 0.8352, 0.7072]], "relaxed_in": "r²SCAN", "starting_structure": "a guess, made by putting other elements into another crystal's structure, and relaxing or resizing it with learned potentials"}, "values": {"electron_mass_mₑ": 0.75, "electron_masses_by_direction_mₑ": {"in the ab plane": 0.68, "along c": 0.95}, "electron_density_of_states_mass_mₑ": 1.2, "effective_density_of_conduction_states_at_300_K_per_cm3": 3.1e+19, "conduction_bottom_at": "K", "distance_to_the_next_conduction_band_eV": 0.62, "hole_mass_mₑ": 1.6, "hole_masses_by_direction_mₑ": {"in the ab plane": 1.8, "along c": 1.2}, "hole_density_of_states_mass_mₑ": 1.4, "effective_density_of_valence_states_at_300_K_per_cm3": 4.2e+19, "valence_top_at": "Γ", "distance_to_the_next_valence_band_eV": 0.19}, "ground_state": {"method": "r²SCAN", "program": "dft", "energy_above_hull_meV_per_atom": 0, "magnetic_order": "none"}, "notes_on_the_results": {"notes": ["With spin–orbit coupling the conduction bottom is at A, so the electrons' masses may differ from these."]}, "run_times": {"this_property": ["r²SCAN single point with band energies (13 atoms, 36 k-points, bands at 31 k-points): 9 s on 4 vCPUs (AMD EPYC).", "r²SCAN single point with band energies, 4 runs (13 atoms, 36 k-points): from 9 s (bands at 88 k-points) to 15 s (bands at 320 k-points) on 16 vCPUs (AMD EPYC), summing to 50 s.", "BoltzTraP2, band interpolation and Boltzmann transport (13 atoms, 5 bands, 252 irreducible k-points): 4 s on 4 vCPUs (AMD EPYC).", "Together these used 14 vCPU-minutes."]}}